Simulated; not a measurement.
{"material": "I-42d CuAlS₂(101) on P2₁/c LaTaO₄(100)", "family": "junctions of semiconductors and insulators", "design": {"substrate": "LaTaO4", "film": "CuAlS2", "fit": 1}, "method": "One abrupt interface between two stoichiometric slabs in vacuum, at 0 K, with the film strained to the substrate. Indices are on the axes of each space group's standard setting. Each crystal was relaxed beforehand in r²SCAN+rVV10 in VASP. The learned potential PET-MAD ranked its faces and endings, and with D3 chose the arrangement, and but for magnetic metals and some other magnets set the film's thinning and inner displacements and each slab's far face, which DFT holds as they are. r²SCAN+rVV10 in our DFT code (PAW, 480 eV, dipole correction) relaxed up to 6 Å on each side of the interface, and the same atoms of each slab alone, for up to three pairs of endings. The values are those of the pair with the highest work of separation less the cost of its two cuts, which is the potential's less what the bare slabs gain in DFT. Band edges are those of the unstrained bulk crystals in HSE06, plus any spin–orbit shift from r²SCAN in VASP, lined up by the atoms' potentials in each slab's middle, and followed to the interface along any field there.", "check_against_measurements": {"summary": "The valence offsets were compared with published measurements on 103 pairs, whatever face was measured, and the conduction offsets on 40, many of them derived from measured gaps. They were 0.91 and 0.93 eV off (root mean square). Half of the valence offsets were within 0.38 eV, but 19 missed by over 1 eV, and the worst by 3.9 eV. Sorted afterwards, those with a face that is said to be made neutral by a partly filled plane, or with a warning of a field, did no better than predicting no change, and those with a gap of over 6 eV were about 1.2 eV off. The work and the dipole are unchecked. About a fifth of the library was added after this comparison: most of its magnets, ordered alloys and semimetals, every crystal of over 24 atoms, and those with Pr, Nd or a noble gas.", "properties": {"valence offset": {"bar": "missed, with a mean error in a change of 0.92 eV, against a bar of 0.35 and 1.76 for predicting no change", "least_change_taken_as_resolved": "0.95 eV"}, "conduction offset": {"bar": "missed, with a mean error in a change of 0.70 eV, against a bar of 0.35 and 1.42 for predicting no change", "least_change_taken_as_resolved": "0.95 eV"}}}, "known_limit": "Our DFT code often warns that a k-mesh, which is shifted off Γ, lacks the crystal's symmetry. For 107 bulk crystals with that warning, the HSE06 gaps were within 0.1 eV of VASP's. Its effect on the slabs is untested.", "warnings": ["Nothing tests how far the two crystals would react in time, or whether this interface could be grown. Other faces, endings or oxygen contents can give very different values."], "substrate": {"formula": "LaTaO4", "space_group": "P2_1/c", "lattice_lengths_A": [7.617, 5.561, 7.799], "face": "(100)", "cells_in_the_ending": 1, "outer_planes_before_relaxing": "La₂O₂, O₂ at 0.3 Å, Ta₂O₂ at 1.6 Å, O₂ at 2.5 Å", "on_the_relaxed_bare_face": "each element's outermost atom lies at a depth of 0.0 Å for O, 0.6 Å for La and 1.4 Å for Ta", "hse06_gap_eV": 5.0, "r2scan_rvv10_gap_without_spin_orbit_coupling_eV": 3.98, "spin_orbit_coupling_included": true, "bare_ionisation_energy_eV": 7.08, "bare_electron_affinity_eV": 2.08}, "film": {"formula": "CuAlS2", "space_group": "I-42d", "lattice_lengths_A": [5.277, 5.277, 10.446], "face": "(101)", "cells_in_the_ending": 1, "outer_planes_before_relaxing": "S, Al at 0.6 Å, S at 1.1 Å, Al at 1.7 Å", "on_the_relaxed_bare_face": "each element's outermost atom lies at a depth of 0.0 Å for S, 1.1 Å for Al and 2.9 Å for Cu", "note": "The lattice lengths are the unstrained crystal's, and the bare levels the strained film's.", "hse06_gap_eV": 3.14, "r2scan_rvv10_gap_without_spin_orbit_coupling_eV": 2.24, "spin_orbit_coupling_included": true, "bare_ionisation_energy_eV": 6.36, "bare_electron_affinity_eV": 3.23}, "fit": "3 cells of CuAlS₂(101) on 2 of LaTaO₄(100), with [13-1] along [011], in 86.7 Å² and 240 atoms; the film is strained by −1.5% and −5.0% in the plane and +3.0% along its normal", "values": {"valence_offset_eV": 1.47, "conduction_offset_eV": -0.4, "work_of_separation_J_per_m2": 0.64, "shortest_distance_across_A": 1.76, "interface_dipole_eV": 0.75, "alignment": "straddling (type I), with the lower conduction edge in CuAlS₂ and the higher valence edge in CuAlS₂"}, "standard_errors": {}, "definitions": {"valence_offset_eV": "The film's valence edge less the substrate's.", "conduction_offset_eV": "The film's conduction edge less the substrate's.", "work_of_separation_J_per_m2": "The energy to part the interface into two relaxed slabs, with the film still strained.", "shortest_distance_across_A": "The shortest distance between an atom of the substrate and one of the film.", "interface_dipole_eV": "How far joining raises the film's levels against the substrate's, from where a common vacuum level puts them."}, "search": ["the learned potential PET-MAD, with D3's dispersion, relaxed 32 placings of 2 pairs of endings, and has a work of separation of 0.70 J/m² for this one", "LaTaO₄ ends, before relaxing and in one cell of its face, in La₂O₂, O₂ at 0.3 Å, Ta₂O₂ at 1.6 Å, O₂ at 2.5 Å", "CuAlS₂ ends, before relaxing and in one cell of its face, in S, Al at 0.6 Å, S at 1.1 Å, Al at 1.7 Å"], "other_endings": ["in the same DFT with CuAlS₂ ending in Cu, S at 0.6 Å, Cu at 1.2 Å, S at 1.8 Å, which ranks 0.07 J/m² behind: valence offset +1.90 eV, conduction offset +0.04 eV, dipole +0.99 eV and work of separation 0.57 J/m², with a bare ionisation energy of 6.17 eV for CuAlS₂ and Cu–O nearest across (its joined cell's furthest atom, of Cu, moved 0.79 Å)"], "bonding": "shortest distance across 1.76 Å (Al–O, the film's atom first); contacts within 1.17 times their covalent radii and 0.7 Å of both atoms' shortest: Al–O 1.2 per nm² at 1.76 Å, S–La 5.8 per nm² at 2.94–3.56 Å", "structure": {"cell_A": [[5.561, 7.799, 0.0], [-5.561, 7.799, 0.0], [0.0, 0.0, 56.0]], "symbols": "O O La La O O Ta Ta O O O O O O O O Ta Ta O O La La O O O O La La O O Ta Ta O O O O O O O O Ta Ta O O La La O O O O La La O O Ta Ta O O O O O O O O Ta Ta O O La La O O O O La La O O Ta Ta O O O O O O O O Ta Ta O O La La O O O O La La O O Ta Ta O O O O O O O O Ta Ta O O La La O O O O La La O O Ta Ta O O O O O O O O Ta Ta O O La La O O Cu S Cu S Al S Al S Cu S Cu S Al S Al S Cu S Cu S Al S Al S Cu S Cu S Al S Al S Cu S Cu S Al S Al S Cu S Cu S Al S Al S Cu S Cu S Al S Al S Cu S Cu S Al S Al S Cu S Cu S Al S Al S Cu S Cu S Al S Al S Cu S Cu S Al S Al S Cu S Cu S Al S Al S", "substrate_atoms": 144, "positions_from_the_learned_potential_A": [[0.04, 1.83, 7.47], [2.74, 5.72, 7.47], [-1.46, 11.38, 8.08], [4.24, 7.48, 8.09], [-2.72, 9.35, 7.79], [-0.06, 5.45, 7.79], [-4.25, 9.51, 8.9], [1.47, 5.61, 8.9], [0.97, 7.57, 8.99], [1.81, 3.67, 8.99], [3.23, 6.16, 9.92], [-0.45, 10.05, 9.92], [-3.22, 9.27, 10.63], [0.44, 5.38, 10.63], [-0.92, 7.83, 11.52], [-1.86, 11.73, 11.52], [-1.29, 13.62, 11.54], [-1.49, 9.72, 11.54], [2.84, 6.1, 12.8], [-0.06, 10.0, 12.8], [1.51, 4.0, 12.85], [-4.29, 7.9, 12.85], [-0.09, 13.58, 13.14], [-2.69, 9.68, 13.14], [0.09, 0.25, 14.89], [2.69, 4.15, 14.89], [-1.51, 9.83, 15.19], [-1.27, 13.73, 15.19], [2.73, 7.74, 15.24], [0.06, 3.84, 15.24], [-4.26, 7.98, 16.5], [1.48, 4.08, 16.5], [0.92, 6.01, 16.5], [-3.7, 9.91, 16.5], [3.25, 4.61, 17.35], [-0.47, 8.51, 17.35], [2.31, 7.71, 18.15], [0.47, 3.81, 18.15], [-0.92, 14.11, 19.0], [-1.86, 10.22, 19.0], [-1.3, 12.15, 19.0], [-1.48, 8.25, 19.0], [2.84, 4.59, 20.27], [-0.06, 8.49, 20.27], [1.51, 2.49, 20.32], [1.27, 6.39, 20.32], [-0.09, 12.07, 20.61], [-2.69, 8.17, 20.61], [0.09, 6.54, 22.36], [-2.87, 10.44, 22.36], [-1.51, 8.32, 22.65], [-1.27, 12.22, 22.65], [2.73, 6.23, 22.7], [0.06, 2.33, 22.7], [1.29, 6.48, 23.95], [1.5, 2.57, 24.01], [0.9, 4.49, 24.0], [-3.71, 8.42, 24.01], [-2.33, 10.91, 24.81], [-0.47, 14.79, 24.74], [2.4, 6.19, 25.51], [0.54, 2.39, 25.8], [-0.92, 12.63, 26.48], [-1.82, 8.7, 26.51], [-1.28, 10.67, 26.56], [4.15, 6.79, 26.5], [-2.82, 10.85, 27.64], [0.17, 14.85, 27.47], [-3.92, 8.78, 27.86], [1.41, 4.95, 27.35], [-0.05, 10.63, 27.99], [2.9, 6.7, 27.94], [0.04, 9.62, 7.47], [-2.82, 5.72, 7.47], [-1.46, 3.58, 8.08], [-1.32, 7.48, 8.09], [2.84, 9.35, 7.79], [-0.06, 13.25, 7.79], [1.31, 9.51, 8.9], [1.47, 13.41, 8.9], [-4.59, 7.57, 8.99], [1.81, 11.47, 8.99], [-2.33, 6.16, 9.92], [-0.45, 2.25, 9.92], [2.34, 9.27, 10.63], [0.44, 13.18, 10.63], [4.64, 7.83, 11.52], [-1.86, 3.93, 11.52], [-1.29, 5.82, 11.54], [4.07, 9.72, 11.54], [-2.73, 6.1, 12.8], [-0.06, 2.2, 12.8], [1.51, 11.8, 12.85], [1.27, 7.9, 12.85], [-0.09, 5.78, 13.14], [2.87, 9.68, 13.14], [0.09, 8.05, 14.89], [-2.87, 4.15, 14.89], [4.05, 9.83, 15.19], [-1.27, 5.93, 15.19], [-2.84, 7.74, 15.24], [0.06, 11.64, 15.24], [1.3, 7.98, 16.5], [1.48, 11.88, 16.5], [0.92, 13.81, 16.5], [1.86, 9.91, 16.5], [-2.31, 4.61, 17.35], [-0.47, 0.71, 17.35], [-3.25, 7.71, 18.15], [0.47, 11.61, 18.15], [-0.92, 6.32, 19.0], [3.7, 10.22, 19.0], [-1.3, 4.35, 19.0], [4.08, 8.25, 19.0], [-2.73, 4.59, 20.27], [-0.06, 0.69, 20.27], [1.51, 10.29, 20.32], [-4.29, 6.39, 20.32], [-0.09, 4.27, 20.61], [2.87, 8.17, 20.61], [0.09, 14.34, 22.36], [2.69, 10.44, 22.36], [4.05, 8.32, 22.65], [-1.27, 4.42, 22.65], [-2.84, 6.23, 22.7], [0.06, 10.13, 22.7], [-4.26, 6.47, 23.99], [1.47, 10.38, 23.95], [0.93, 12.29, 23.95], [1.85, 8.41, 23.95], [3.29, 10.88, 24.84], [-0.46, 6.95, 24.83], [-3.2, 6.1, 25.58], [0.43, 10.04, 25.54], [-0.91, 4.75, 26.6], [3.71, 8.72, 26.39], [-1.33, 2.84, 26.5], [-1.46, 6.76, 26.56], [2.72, 10.88, 27.6], [0.09, 6.95, 27.63], [1.51, 8.8, 27.49], [1.29, 12.73, 27.71], [-0.34, 2.44, 28.46], [-2.67, 6.68, 28.03], [4.98, 8.28, 47.89], [0.7, 2.02, 48.53], [-3.67, 8.43, 47.27], [-1.64, 4.15, 46.87], [0.17, 2.83, 46.52], [-3.76, 6.8, 45.76], [3.53, 8.13, 45.13], [-0.33, 1.67, 44.61], [-4.23, 8.07, 43.94], [-2.52, 4.27, 43.34], [-0.83, 2.86, 42.76], [-4.73, 6.86, 42.09], [-3.06, 10.7, 41.54], [4.19, 9.43, 40.93], [-5.27, 8.1, 40.29], [-3.59, 9.45, 39.74], [-1.93, 2.84, 39.1], [-0.26, 14.66, 38.49], [1.43, 2.86, 37.9], [3.09, 9.46, 37.24], [4.77, 8.1, 36.69], [0.89, 1.63, 36.07], [-3.0, 8.1, 35.46], [-1.28, 4.23, 34.87], [0.38, 2.81, 34.13], [-3.42, 6.86, 33.64], [3.94, 8.01, 32.96], [-0.12, 1.74, 32.15], [-3.92, 8.2, 31.88], [-2.23, 4.27, 30.85], [-0.48, 2.99, 30.13], [-4.47, 6.73, 30.33], [-0.58, 10.87, 47.89], [0.7, 12.42, 48.53], [1.89, 11.03, 47.27], [3.92, 6.75, 46.87], [0.17, 13.23, 46.52], [1.8, 9.4, 45.76], [-2.03, 10.73, 45.13], [-0.33, 12.07, 44.61], [1.34, 10.67, 43.94], [3.04, 6.87, 43.34], [-0.83, 13.26, 42.76], [0.83, 9.46, 42.09], [-3.06, 5.5, 41.54], [-1.37, 12.03, 40.93], [0.3, 10.7, 40.29], [1.98, 12.05, 39.74], [3.63, 5.44, 39.1], [-0.26, 9.46, 38.49], [1.43, 13.26, 37.9], [-2.47, 12.06, 37.24], [-0.79, 10.7, 36.69], [0.89, 12.03, 36.07], [2.6, 10.72, 35.47], [4.26, 6.85, 34.9], [0.38, 13.31, 34.17], [2.22, 9.45, 33.67], [-1.78, 10.43, 32.94], [-0.05, 11.83, 32.51], [1.86, 10.78, 31.86], [3.18, 6.86, 31.16], [-0.49, 13.76, 31.58], [1.29, 9.24, 30.39], [-0.58, 5.68, 47.89], [0.7, 7.22, 48.53], [1.89, 5.83, 47.27], [-1.64, 9.35, 46.87], [0.17, 8.03, 46.52], [1.8, 4.2, 45.76], [-2.03, 5.53, 45.13], [-0.33, 6.87, 44.61], [1.34, 5.47, 43.94], [-2.52, 9.46, 43.34], [-0.83, 8.06, 42.76], [0.83, 4.26, 42.09], [2.51, 8.1, 41.54], [-1.37, 6.83, 40.93], [0.3, 5.5, 40.29], [1.98, 6.85, 39.74], [-1.93, 8.04, 39.1], [-0.26, 4.27, 38.49], [1.43, 8.06, 37.9], [-2.47, 6.86, 37.24], [-0.79, 5.5, 36.69], [0.89, 6.83, 36.07], [2.57, 5.49, 35.45], [-1.28, 9.41, 34.91], [0.45, 8.14, 34.16], [2.17, 4.17, 33.68], [-1.93, 5.2, 32.9], [-0.17, 6.63, 32.6], [1.65, 5.49, 31.94], [-2.3, 9.43, 30.96], [-0.41, 8.46, 31.45], [1.32, 4.27, 30.18]], "relaxed_positions_A": [[0.04, 1.83, 7.47], [2.74, 5.72, 7.47], [-1.46, 11.38, 8.08], [4.24, 7.48, 8.09], [-2.72, 9.35, 7.79], [-0.06, 5.45, 7.79], [-4.25, 9.51, 8.9], [1.47, 5.61, 8.9], [0.97, 7.57, 8.99], [1.81, 3.67, 8.99], [3.23, 6.16, 9.92], [-0.45, 10.05, 9.92], [-3.22, 9.27, 10.63], [0.44, 5.38, 10.63], [-0.92, 7.83, 11.52], [-1.86, 11.73, 11.52], [-1.29, 13.62, 11.54], [-1.49, 9.72, 11.54], [2.84, 6.1, 12.8], [-0.06, 10.0, 12.8], [1.51, 4.0, 12.85], [-4.29, 7.9, 12.85], [-0.09, 13.58, 13.14], [-2.69, 9.68, 13.14], [0.09, 0.25, 14.89], [2.69, 4.15, 14.89], [-1.51, 9.83, 15.19], [-1.27, 13.73, 15.19], [2.73, 7.74, 15.24], [0.06, 3.84, 15.24], [-4.26, 7.98, 16.5], [1.48, 4.08, 16.5], [0.92, 6.01, 16.5], [-3.7, 9.91, 16.5], [3.25, 4.61, 17.35], [-0.47, 8.51, 17.35], [2.31, 7.71, 18.15], [0.47, 3.81, 18.15], [-0.92, 14.11, 19.0], [-1.86, 10.22, 19.0], [-1.3, 12.15, 19.0], [-1.48, 8.25, 19.0], [2.84, 4.59, 20.27], [-0.06, 8.49, 20.27], [1.51, 2.49, 20.32], [1.27, 6.39, 20.32], [-0.09, 12.07, 20.61], [-2.69, 8.17, 20.61], [0.09, 6.54, 22.36], [-2.87, 10.44, 22.36], [-1.51, 8.32, 22.65], [-1.27, 12.22, 22.65], [2.73, 6.23, 22.7], [0.06, 2.33, 22.7], [1.29, 6.5, 23.94], [1.5, 2.59, 24.0], [0.9, 4.5, 24.02], [-3.71, 8.42, 24.03], [-2.32, 10.91, 24.82], [-0.48, 14.77, 24.74], [2.38, 6.21, 25.52], [0.56, 2.41, 25.81], [-0.93, 12.62, 26.48], [-1.81, 8.69, 26.52], [-1.28, 10.66, 26.56], [4.15, 6.77, 26.5], [-2.81, 10.85, 27.66], [0.17, 14.84, 27.46], [-3.92, 8.77, 27.86], [1.41, 4.93, 27.33], [-0.03, 10.63, 27.98], [2.91, 6.69, 27.94], [0.04, 9.62, 7.47], [-2.82, 5.72, 7.47], [-1.46, 3.58, 8.08], [-1.32, 7.48, 8.09], [2.84, 9.35, 7.79], [-0.06, 13.25, 7.79], [1.31, 9.51, 8.9], [1.47, 13.41, 8.9], [-4.59, 7.57, 8.99], [1.81, 11.47, 8.99], [-2.33, 6.16, 9.92], [-0.45, 2.25, 9.92], [2.34, 9.27, 10.63], [0.44, 13.18, 10.63], [4.64, 7.83, 11.52], [-1.86, 3.93, 11.52], [-1.29, 5.82, 11.54], [4.07, 9.72, 11.54], [-2.73, 6.1, 12.8], [-0.06, 2.2, 12.8], [1.51, 11.8, 12.85], [1.27, 7.9, 12.85], [-0.09, 5.78, 13.14], [2.87, 9.68, 13.14], [0.09, 8.05, 14.89], [-2.87, 4.15, 14.89], [4.05, 9.83, 15.19], [-1.27, 5.93, 15.19], [-2.84, 7.74, 15.24], [0.06, 11.64, 15.24], [1.3, 7.98, 16.5], [1.48, 11.88, 16.5], [0.92, 13.81, 16.5], [1.86, 9.91, 16.5], [-2.31, 4.61, 17.35], [-0.47, 0.71, 17.35], [-3.25, 7.71, 18.15], [0.47, 11.61, 18.15], [-0.92, 6.32, 19.0], [3.7, 10.22, 19.0], [-1.3, 4.35, 19.0], [4.08, 8.25, 19.0], [-2.73, 4.59, 20.27], [-0.06, 0.69, 20.27], [1.51, 10.29, 20.32], [-4.29, 6.39, 20.32], [-0.09, 4.27, 20.61], [2.87, 8.17, 20.61], [0.09, 14.34, 22.36], [2.69, 10.44, 22.36], [4.05, 8.32, 22.65], [-1.27, 4.42, 22.65], [-2.84, 6.23, 22.7], [0.06, 10.13, 22.7], [-4.26, 6.48, 23.98], [1.47, 10.39, 23.94], [0.93, 12.29, 23.97], [1.86, 8.41, 23.97], [3.3, 10.88, 24.85], [-0.46, 6.96, 24.84], [-3.21, 6.11, 25.59], [0.44, 10.05, 25.54], [-0.91, 4.75, 26.6], [3.72, 8.71, 26.37], [-1.32, 2.82, 26.5], [-1.46, 6.74, 26.57], [2.73, 10.86, 27.61], [0.09, 6.94, 27.64], [1.51, 8.77, 27.42], [1.3, 12.71, 27.67], [-0.34, 2.42, 28.46], [-2.66, 6.68, 28.05], [4.95, 8.21, 47.94], [0.67, 1.95, 48.58], [-3.7, 8.36, 47.32], [-1.67, 4.08, 46.92], [0.14, 2.76, 46.57], [-3.79, 6.73, 45.81], [3.5, 8.06, 45.17], [-0.36, 1.6, 44.65], [-4.25, 8.0, 43.98], [-2.55, 4.2, 43.39], [-0.86, 2.8, 42.8], [-4.76, 6.79, 42.13], [-3.08, 10.63, 41.59], [4.16, 9.36, 40.97], [-5.29, 8.03, 40.33], [-3.61, 9.38, 39.79], [-1.96, 2.77, 39.14], [-0.29, 14.6, 38.54], [1.4, 2.8, 37.95], [3.06, 9.39, 37.28], [4.74, 8.03, 36.73], [0.86, 1.56, 36.12], [-3.02, 8.03, 35.5], [-1.32, 4.18, 34.91], [0.32, 2.74, 34.19], [-3.49, 6.8, 33.68], [3.89, 8.04, 33.05], [-0.14, 1.7, 32.18], [-3.98, 8.11, 31.91], [-2.29, 4.18, 30.9], [-0.52, 2.96, 30.13], [-4.51, 6.66, 30.32], [-0.61, 10.81, 47.94], [0.67, 12.35, 48.58], [1.86, 10.96, 47.32], [3.89, 6.68, 46.92], [0.14, 13.16, 46.57], [1.77, 9.33, 45.81], [-2.06, 10.66, 45.17], [-0.36, 12.0, 44.65], [1.31, 10.6, 43.98], [3.01, 6.8, 43.39], [-0.86, 13.19, 42.8], [0.8, 9.39, 42.13], [-3.08, 5.43, 41.59], [-1.4, 11.96, 40.97], [0.27, 10.63, 40.33], [1.95, 11.98, 39.79], [3.6, 5.37, 39.14], [-0.29, 9.4, 38.54], [1.4, 13.19, 37.95], [-2.5, 11.99, 37.28], [-0.82, 10.63, 36.73], [0.86, 11.96, 36.12], [2.56, 10.65, 35.5], [4.25, 6.78, 34.93], [0.36, 13.19, 34.23], [2.14, 9.39, 33.71], [-1.89, 10.44, 32.98], [-0.09, 11.76, 32.54], [1.79, 10.67, 31.86], [3.15, 6.84, 31.27], [-0.54, 13.65, 31.53], [1.23, 9.16, 30.34], [-0.61, 5.61, 47.94], [0.67, 7.15, 48.58], [1.86, 5.76, 47.32], [-1.67, 9.28, 46.92], [0.14, 7.96, 46.57], [1.77, 4.13, 45.81], [-2.06, 5.46, 45.17], [-0.36, 6.8, 44.65], [1.31, 5.4, 43.98], [-2.55, 9.4, 43.39], [-0.86, 8.0, 42.8], [0.8, 4.19, 42.13], [2.48, 8.03, 41.59], [-1.4, 6.76, 40.97], [0.27, 5.43, 40.33], [1.95, 6.78, 39.79], [-1.96, 7.97, 39.14], [-0.29, 4.2, 38.54], [1.4, 8.0, 37.95], [-2.5, 6.79, 37.28], [-0.82, 5.43, 36.73], [0.86, 6.76, 36.12], [2.55, 5.44, 35.49], [-1.33, 9.37, 34.94], [0.41, 8.05, 34.27], [2.09, 4.14, 33.73], [-1.96, 5.18, 32.92], [-0.22, 6.63, 32.63], [1.58, 5.45, 31.97], [-2.37, 9.38, 31.0], [-0.5, 8.29, 31.24], [1.26, 4.27, 30.19]], "largest_force_eV_per_A": 0.043}, "notes_on_the_results": {"warnings": ["In the slab of CuAlS₂, the elements' potentials have shifted from the bulk's by amounts that differ by 0.26 eV, and their mean places its edges."]}, "run_times": ["structure search with the learned potential PET-MAD and D3 (240 atoms): 694 s on 16 vCPUs (AMD EPYC).", "r²SCAN+rVV10 potentials and edges of a bulk crystal in our DFT code, 2 runs (8 to 24 atoms): 6 to 8 s each on 16 vCPUs (AMD EPYC).", "HSE06 band edges of a bulk crystal in our DFT code (24 atoms): 14 s on 60 vCPUs (AMD EPYC).", "HSE06 band edges of a bulk crystal in our DFT code (8 atoms): 15 s on 16 vCPUs (AMD EPYC).", "r²SCAN+rVV10 relaxation of a slab in our DFT code, 5 runs (96 to 240 atoms): 55 to 2,044 s each on 16 vCPUs (AMD EPYC, Intel Xeon).", "r²SCAN+rVV10 single point of a slab in our DFT code, 2 runs (240 atoms): 851 to 1,013 s each on 60 vCPUs (Intel Xeon).", "r²SCAN+rVV10 single point of a slab in our DFT code, 3 runs (96 to 144 atoms): 87 to 348 s each on 16 vCPUs (AMD EPYC, Intel Xeon)."]}